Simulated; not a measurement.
{"material": "amorphous Si₈₇Al₁₃ oxynitride with 29% N", "family": "silicate, aluminate and oxynitride glasses", "design": {"Al": 13, "Mg": 0, "Sr": 0, "La": 0, "Y": 0, "Sc": 0, "Ta": 0, "Ti": 0, "nitrogen": 29}, "nominal_atomic_percent": {"Si": 32.34, "Al": 4.83, "O": 44.61, "N": 18.22}, "method": "One small cell of this glass, which a learned potential quenched from the melt. r²SCAN in the DFT code relaxed the atoms without spin, in a cell whose volume the potential had set, and HSE06 was run on the result. A gap lies between a cell's highest filled and lowest empty levels at Γ, so tail and defect states count. The formation energy is from the elements' crystals and O₂ and N₂ molecules, with no correction. The quench is many orders of magnitude faster than any real melt's, and the glass has no hydrogen or pores, so a deposited film may be denser or lighter. This composition may crystallise, unmix or lose nitrogen when it is really melted.", "check_against_measurements": "None of these values has been checked against measurements.", "atoms_in_the_cell": {"Al": 4, "N": 14, "O": 35, "Si": 25}, "shows_crystalline_order": false, "formation_energy_ev_per_atom": -2.279, "r2scan_gap_ev": 4.191, "hse06_gap_ev": 5.189, "relaxation": {"converged": true, "steps": 6, "energy_change_ev": -0.11, "largest_force_left_ev_per_angstrom": 0.045}, "structure_from_the_learned_potential": {"cubic_cell_side_angstrom": 10.021, "positions_angstrom": {"Al": [[6.863, 1.609, 1.772], [6.276, 8.461, 6.381], [1.686, 1.592, 1.072], [1.303, 6.569, 3.449]], "N": [[0.479, 7.634, 4.988], [2.508, 7.406, 9.626], [2.215, 9.829, 1.059], [2.315, 6.335, 6.986], [5.059, 4.967, 3.985], [0.015, 9.561, 2.713], [8.253, 7.566, 4.086], [2.745, 3.775, 3.24], [4.835, 8.775, 0.643], [5.569, 7.554, 3.039], [9.816, 8.982, 9.941], [2.921, 6.873, 4.258], [5.032, 6.914, 8.485], [3.655, 4.807, 8.404]], "O": [[9.812, 6.395, 9.908], [1.06, 4.004, 7.367], [6.169, 9.369, 8.2], [0.342, 1.577, 9.99], [7.347, 7.532, 9.363], [5.99, 4.572, 6.799], [8.501, 3.4, 7.164], [0.474, 5.055, 3.251], [3.172, 3.903, 5.81], [5.782, 9.948, 5.615], [4.492, 4.934, 1.382], [3.431, 9.767, 8.586], [4.774, 2.26, 4.506], [2.543, 8.782, 6.343], [6.871, 1.165, 0.088], [5.23, 7.221, 5.696], [0.812, 2.112, 2.798], [6.054, 3.074, 2.132], [6.391, 0.096, 2.47], [0.314, 3.228, 5.038], [8.542, 0.536, 8.178], [7.926, 7.786, 6.634], [8.157, 7.738, 1.614], [9.228, 5.476, 5.966], [6.407, 1.996, 7.665], [9.243, 0.341, 4.754], [8.35, 1.885, 2.621], [1.123, 7.403, 1.842], [4.099, 9.849, 3.57], [1.078, 0.431, 7.735], [1.904, 5.069, 0.921], [3.379, 0.993, 6.138], [7.093, 5.527, 2.37], [2.944, 2.704, 0.798], [6.544, 4.364, 9.048]], "Si": [[2.589, 0.084, 7.23], [1.077, 3.604, 3.623], [6.96, 3.525, 7.646], [8.842, 6.978, 5.597], [5.344, 5.183, 8.229], [6.994, 0.79, 8.579], [5.15, 9.125, 2.448], [9.779, 4.0, 6.387], [1.331, 6.472, 0.428], [4.538, 0.7, 4.95], [9.522, 1.091, 3.263], [8.742, 7.645, 0.112], [7.231, 7.1, 2.786], [4.666, 6.659, 4.277], [4.006, 3.692, 4.433], [0.775, 9.026, 1.345], [2.136, 7.408, 5.684], [3.092, 4.108, 1.542], [5.842, 8.154, 9.358], [2.553, 4.62, 7.095], [5.756, 4.594, 2.427], [3.323, 6.558, 8.388], [9.467, 8.83, 4.136], [3.239, 8.997, 0.003], [9.963, 0.411, 8.944]]}}, "structure_relaxed_by_dft": {"cubic_cell_side_angstrom": 10.021, "positions_angstrom": {"Al": [[6.865, 1.612, 1.782], [6.293, 8.492, 6.335], [1.695, 1.612, 1.065], [1.315, 6.554, 3.451]], "N": [[0.491, 7.655, 5.006], [2.499, 7.414, 9.624], [2.219, 9.841, 1.053], [2.307, 6.32, 6.988], [5.065, 4.974, 4.0], [10.017, 9.587, 2.679], [8.288, 7.555, 4.056], [2.736, 3.805, 3.241], [4.851, 8.778, 0.642], [5.585, 7.572, 3.052], [9.819, 8.951, 9.926], [2.922, 6.883, 4.273], [5.02, 6.887, 8.485], [3.646, 4.809, 8.412]], "O": [[9.794, 6.359, 9.912], [1.047, 3.998, 7.385], [6.182, 9.36, 8.181], [0.333, 1.544, 10.008], [7.338, 7.496, 9.351], [5.947, 4.524, 6.803], [8.494, 3.393, 7.154], [0.448, 5.064, 3.275], [3.167, 3.92, 5.815], [5.765, 9.966, 5.582], [4.492, 4.957, 1.404], [3.454, 9.788, 8.597], [4.733, 2.26, 4.49], [2.612, 8.746, 6.387], [6.903, 1.13, 0.1], [5.245, 7.235, 5.693], [0.822, 2.119, 2.82], [6.011, 3.066, 2.138], [6.397, 0.102, 2.495], [0.318, 3.227, 5.05], [8.558, 0.536, 8.173], [7.937, 7.796, 6.598], [8.136, 7.753, 1.598], [9.247, 5.484, 5.979], [6.414, 1.988, 7.684], [9.225, 0.346, 4.732], [8.36, 1.922, 2.611], [1.107, 7.412, 1.835], [4.075, 9.843, 3.555], [1.093, 0.4, 7.749], [1.899, 5.085, 0.929], [3.347, 0.997, 6.135], [7.096, 5.523, 2.356], [2.947, 2.728, 0.793], [6.548, 4.347, 9.046]], "Si": [[2.6, 0.07, 7.238], [1.073, 3.616, 3.634], [6.95, 3.512, 7.638], [8.87, 6.981, 5.572], [5.338, 5.158, 8.238], [7.009, 0.784, 8.591], [5.162, 9.136, 2.467], [9.779, 4.004, 6.393], [1.316, 6.476, 0.426], [4.504, 0.705, 4.935], [9.516, 1.106, 3.256], [8.734, 7.622, 0.106], [7.235, 7.094, 2.776], [4.679, 6.67, 4.283], [3.995, 3.708, 4.437], [0.775, 9.034, 1.329], [2.139, 7.413, 5.702], [3.101, 4.13, 1.544], [5.84, 8.144, 9.338], [2.54, 4.61, 7.107], [5.758, 4.592, 2.443], [3.313, 6.549, 8.39], [9.486, 8.837, 4.107], [3.254, 9.007, 0.009], [9.971, 0.389, 8.945]]}}, "run_times": ["a learned potential's quench at 7 K/ps in LAMMPS, 4 melts to a run, 4 runs (401 to 403 atoms): 3,925 to 4,078 s each on 4 vCPUs (AMD EPYC).", "a learned potential's quench of 6 small cells in LAMMPS (78 atoms): 218 s on 4 vCPUs (AMD EPYC).", "r²SCAN relaxation, 6 runs (78 to 81 atoms): 12 to 61 s each on 16 vCPUs (AMD EPYC, Intel Xeon).", "r²SCAN single point, 6 runs (78 to 81 atoms): 5 to 15 s each on 16 vCPUs (AMD EPYC, Intel Xeon).", "HSE06 single point, 6 runs (78 to 81 atoms): 11 to 30 s each on 16 vCPUs (AMD EPYC, Intel Xeon)."]}